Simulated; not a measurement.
{"property": "nucleation of a metal on a surface: a small cluster, flat against heaped", "metal": "Ir", "atoms": 5, "substrate": "bare RuO₂(110)", "series": ["Ir clusters on bare RuO₂(110), by the number of atoms", "Clusters of 5 atoms on bare RuO₂(110), by the metal", "Clusters of 5 Ir atoms, by the substrate"], "slab": "The slab was cut from the bulk crystal, with 3 trilayers. The lowest is held at the bulk's places. Its cell has 108 atoms. This slab's lowest state is magnetic in r²SCAN+rVV10, and more weakly so in RPBE, which wasn't checked against a measurement.", "method": "Plane-wave PAW DFT, with a dipole correction, a 3×3 k-mesh and 0.15 eV of Gaussian smearing, from which the energies are extrapolated to none. PBEsol (cutoff 510 eV) chose the structures. r²SCAN+rVV10 (570 eV) and RPBE (510 eV) relaxed those again wherever they give a value, with no wider search. All are on r²SCAN+rVV10's lattice. In the DFT code each final energy had a search for lower electronic states with collinear spins, which doesn't try every magnetic order. There is no spin–orbit, zero-point or thermal term, and no vibrations were calculated. The free atom is in each method's lowest state, which needn't be the real atom's.", "search": "The learned potentials PET-MAD-S v1.6.0 and PET-OMat-S v1.0.0 (with D3) and a third one relaxed 470 random, grown and altered starts, and any that split or came within 4.3 Å of its periodic image was dropped. PBEsol at 450 eV on a 2×2 k-mesh shifted off Γ began to relax 20 of their low structures, and went on with 5, of which 2 had the full settings. A potential also chose some of the relaxations' steps, but every structure here ends on DFT's own forces (at most 0.06 eV/Å, or 0.08 in the other relaxed methods).", "definitions": "A cluster is heaped if an atom sits on top of others, or stands over 1.2 Å above one and clearly further from the slab, so an upright one counts. Any other is called flat, and can be tilted, puckered or even three-dimensional. Either may be a saddle. One under which a bond of the slab has parted counts apart, as reacted. Reactions, alloying and defects weren't searched for. But for their difference, the energies are of the lower of flat and heaped, and a positive binding is a gain.", "known_errors": "This method missed our own marks against measurements. In r²SCAN+rVV10, dimers' binding on metals had a median error of 47% (0.09 eV; always guessing the measured median gives 34%), too strong in 6 of 14, with the right sign in 10 of 11 changes over 0.1 eV. Lone atoms' binding, nearly all on metals, had a median error of 26% (0.53 eV; always guessing the measured median gives 15%), too strong in 21 of 26, with the right sign in 48 of 62 changes over 0.1 eV. Whether the flat cluster of six is the lower gave the observed wetting in 50 of 59 pairs, and wrongly said 'wets' in 9 and 'does not wet' in 0, while guessing that metals alone are wetted gets 50. No nitride, silica or passivated face was among these. A search of twice the effort from another seed, on 25 random pairs of this sort, ended over 0.1 eV lower for 8 of 129 structures and as much higher for 1 (by at most 1.2 eV, or 11% of that one's binding against free atoms). It found 6 forms that the first hadn't, and missed 3. With a denser mesh (and a metal one layer thicker) or a wider sheet, the binding per atom of 12 clusters of four against free atoms moved by at most 0.09 eV (2%). Heaped less flat moved by at most 0.11 eV (10% of its mean size), but for one case whose new search missed the lowest heap, by 2.0 eV.", "doubts": ["Some of these results are doubtful; see the notes after them."], "energies_eV": {"heaped less flat, for the whole cluster (positive if flat is lower)": {"PBEsol": -1.18, "r²SCAN+rVV10": -0.98, "RPBE": -1.26}, "binding per atom, against lone adatoms": {"PBEsol": 1.8, "r²SCAN+rVV10": 1.83, "RPBE": 1.35}, "binding of the last atom, against a lone adatom": {"PBEsol": 2.56, "r²SCAN+rVV10": 2.5, "RPBE": 2.38}, "energy per atom over the bulk metal": {"PBEsol": 1.82, "r²SCAN+rVV10": 1.79, "RPBE": 1.55}, "binding per atom, against free atoms": {"PBEsol": 6.55, "r²SCAN+rVV10": 5.78, "RPBE": 4.98}, "binding against two clusters, of 3 and 2 atoms": {"PBEsol": 3.99, "r²SCAN+rVV10": 4.11, "RPBE": 3.81}}, "agreement_on_the_sign": {"heaped less flat, for the whole cluster (positive if flat is lower)": "all 3 methods agree", "binding per atom, against lone adatoms": "all 3 methods agree"}, "structures_in_PBEsol": {"surface_cell_ang": [[11.25, 0.0], [-4.16, 10.45]], "flat": {"shape": "planar", "raised_atoms": 0, "distances_between_neighbours_ang": [2.35, 2.38, 2.38, 2.46, 2.46], "each_atom's_nearest_in_the_slab_ang": ["O 1.90", "O 2.12", "O 1.98", "O 1.98", "O 1.91"], "heights_over_the_clean_slab's_highest_atom_but_H_ang": [1.37, 0.92, 1.17, 0.95, 0.92], "largest_move_of_a_slab_atom_but_H_ang": 0.46, "bader_charge_e": 1.48, "atoms'_Hirshfeld_moments_muB": [0.0, 0.0, 0.0, 0.0, 0.0], "moment_of_the_cell_muB": 3.7, "work_function_eV": 5.18, "binding_within_the_cluster_lifted_off_and_frozen_eV": 20.14, "binding_of_that_frozen_cluster_to_the_slab_eV": 11.43, "distance_to_its_periodic_image_ang": 5.8, "atoms_from_its_middle_ang": ["Ir -0.65 -1.43 0.30", "Ir 0.93 0.30 -0.14", "Ir -2.44 0.08 0.10", "Ir -0.93 1.90 -0.12", "Ir 3.10 -0.85 -0.15"], "nearest_slab_atoms_ang": ["O -1.19 -2.90 -0.77", "O 4.46 0.23 -0.94", "O -0.57 3.67 -0.92", "O -3.73 -1.04 -0.90", "O 1.99 1.90 -1.02", "Ru 2.97 -2.13 -2.21", "Ru 0.41 -0.41 -2.46", "Ru -2.16 1.29 -2.28", "O -0.20 1.45 -2.66", "O 2.36 -0.25 -2.66", "O -1.53 -0.59 -2.43", "Ru 0.86 3.03 -2.21", "O 4.98 -2.06 -2.20", "Ru 3.42 1.33 -2.25", "O -4.18 1.22 -2.14", "O -2.82 3.19 -2.22", "O 1.00 -2.27 -2.25", "Ru -2.62 -2.17 -2.22"]}, "heaped": {"shape": "three-dimensional", "raised_atoms": 1, "distances_between_neighbours_ang": [2.38, 2.38, 2.44, 2.44, 2.51, 2.51, 2.51, 2.51], "each_atom's_nearest_in_the_slab_ang": ["O 1.93", "O 1.93", "O 1.93", "O 1.93", "O 4.31"], "heights_over_the_clean_slab's_highest_atom_but_H_ang": [1.16, 1.16, 1.16, 1.16, 3.01], "largest_move_of_a_slab_atom_but_H_ang": 0.38, "bader_charge_e": 1.49, "atoms'_Hirshfeld_moments_muB": [0.0, 0.0, 0.0, 0.0, 0.0], "moment_of_the_cell_muB": 3.5, "work_function_eV": 4.67, "binding_within_the_cluster_lifted_off_and_frozen_eV": 21.71, "binding_of_that_frozen_cluster_to_the_slab_eV": 11.05, "distance_to_its_periodic_image_ang": 7.9, "atoms_from_its_middle_ang": ["Ir 0.30 -1.68 -0.37", "Ir 1.67 0.34 -0.37", "Ir -0.30 1.68 -0.37", "Ir -1.67 -0.34 -0.37", "Ir 0.00 0.00 1.48"], "nearest_slab_atoms_ang": ["O -0.26 -3.24 -1.34", "O 0.26 3.24 -1.34", "O 2.91 1.44 -1.34", "O -2.91 -1.44 -1.34", "Ru -1.28 0.87 -2.74", "Ru 1.28 -0.87 -2.74", "O -0.68 -1.01 -2.93", "O 0.68 1.01 -2.93", "O -3.27 0.79 -2.70", "O 3.28 -0.79 -2.70", "O -1.94 2.75 -2.70", "O 1.94 -2.75 -2.70", "Ru -1.75 -2.59 -2.71", "Ru 1.76 2.59 -2.71"]}}, "lone_adatom": {"binding_against_the_free_atom_eV": {"PBEsol": 4.75, "r²SCAN+rVV10": 3.95, "RPBE": 3.62}, "in_PBEsol": {"each_atom's_nearest_in_the_slab_ang": ["O 1.79, O 1.79"], "heights_over_the_clean_slab's_highest_atom_but_H_ang": [0.96], "largest_move_of_a_slab_atom_but_H_ang": 0.58, "bader_charge_e": 0.83, "atoms'_Hirshfeld_moments_muB": [-0.1], "moment_of_the_cell_muB": 5.0, "work_function_eV": 5.11}}, "free_atom's_unpaired_electrons": {"PBEsol": 3.0, "r²SCAN+rVV10": 3.0, "RPBE": 3.0}, "bulk_metal_cohesive_energy_eV": {"PBEsol": 8.38, "r²SCAN+rVV10": 7.58, "RPBE": 6.53}, "clean_slab_in_PBEsol": {"work_function_eV": 5.39}, "other_runs": "Those of the lone adatom, the clean slab and the other references are in this pair's record of two atoms, and each smaller cluster's in its own.", "notes_on_the_results": {"doubts": ["With 1 and 2 Ir a reacted structure lies lower in PBEsol, so the intact ones that the energies use are only metastable.", "The clean slab is magnetic in PBEsol, r²SCAN+rVV10 and RPBE, which may be an artefact, and the energies there include whatever of that magnetism the metal quenches."]}, "run_times": ["relaxations with a learned potential, and not DFT, 5 runs (113 atoms): 1 to 28 s each on one shared H100.", "search for a cluster's structures on the learned potential PET-MAD-S v1.6.0 (113 atoms): 999 s on 8 vCPUs (AMD EPYC).", "search for a cluster's structures on the learned potential PET-OMat-S v1.0.0 (113 atoms): 915 s on 8 vCPUs (AMD EPYC).", "PBEsol points of a first look at a cluster, in the DFT code, 9 runs (113 atoms): 153 to 506 s each on 16 vCPUs (AMD EPYC, Intel Xeon).", "PBEsol points of a first look at a cluster (first steps chosen on PET-OMat-S v1.0.0, corrected to them), in the DFT code, 6 runs (113 atoms): 155 to 527 s each on 16 vCPUs (AMD EPYC, Intel Xeon).", "PBEsol points of a first look at a cluster (first steps chosen on PET-MAD-S v1.6.0, corrected to them), in the DFT code, 5 runs (113 atoms): 174 to 273 s each on 16 vCPUs (AMD EPYC, Intel Xeon).", "PBEsol points that relax a cluster (first steps chosen on PET-OMat-S v1.0.0, corrected to them), in the DFT code, 2 runs (113 atoms): 106 to 171 s each on 16 vCPUs (AMD EPYC).", "PBEsol points that relax a cluster (first steps chosen on PET-MAD-S v1.6.0, corrected to them), in the DFT code (113 atoms): 785 s on 16 vCPUs (Intel Xeon).", "PBEsol points that relax a cluster, in the DFT code (113 atoms): 508 s on 16 vCPUs (AMD EPYC).", "PBEsol points that relax a cluster, with the search for lower states, in the DFT code (113 atoms): 679 s on 32 vCPUs (AMD EPYC).", "PBEsol points that relax a cluster, with the search for lower states (first steps chosen on PET-MAD-S v1.6.0, corrected to them), in the DFT code (113 atoms): 592 s on 32 vCPUs (AMD EPYC).", "r²SCAN+rVV10 points that relax a cluster, with the search for lower states, in the DFT code (113 atoms): 1,384 s on 32 vCPUs (AMD EPYC).", "RPBE points that relax a cluster, with the search for lower states, in the DFT code (113 atoms): 1,749 s on 32 vCPUs (Intel Xeon).", "PBEsol single points of a cluster lifted off its slab, with the search for lower states, in the DFT code, 2 runs (5 atoms): 103 to 165 s each on 8 vCPUs (Intel Xeon).", "r²SCAN+rVV10 points that relax a cluster, with the search for lower states (first steps chosen on PET-MAD-S v1.6.0, corrected to them), in the DFT code (113 atoms): 591 s on 32 vCPUs (AMD EPYC).", "RPBE points that relax a cluster, with the search for lower states (first steps chosen on PET-MAD-S v1.6.0, corrected to them), in the DFT code (113 atoms): 790 s on 32 vCPUs (Intel Xeon)."]}